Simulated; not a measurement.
{"formula": "RbGa(NH2)4", "space_group": "P4/n", "property": "orbital make-up of the electronic states", "method": {"name": "r²SCAN+rVV10, with Löwdin's projections of the states", "program": "our DFT code", "known_error": "In our tests on 61 crystals, our DFT code and VASP agreed within 0.05 eV on a centre and 1 point on a share nine times in ten, but another choice of orbitals often changes a share by 10 to 60% of itself, and typically moves a centre by 0.1 eV, or by 0.3 for an early metal's d and 0.7 for a metal's p."}, "notes": ["Our DFT code projects the states on free atoms' orbitals, made orthogonal by Löwdin's method, and our own script averages over energy, so counts and shares are approximate.", "A shell's centre is the mean energy of the middle 80% of its filled states, over all its element's atoms, and its marks are the means around their 10% and 90% points. Its count includes its share of the bonds, so a formally empty shell has one too.", "What a shell has below the lowest energy that is counted, as in the 2s bands of N, O and F, is left out, so its count can be short.", "Energies are from the valence-band top, and states are counted down to −12 eV, or −17 for Rb 4p and Ga 4s. A shell may have gaps between its marks, so its centre is a mean and needn't be a level. Weight in a distant band can pull a mark far out, and the centre too.", "The shares of the highest filled and the lowest empty state are means over any states that are degenerate with them. Those within 0.3 eV can differ, since a flatter band nearby can outweigh that state.", "These states are calculated without spin–orbit coupling, which would split Rb 4p.", "The remaining notes are on the crystal's structure and ground state.", "The gap in r²SCAN+rVV10 is typically 20 to 30% too narrow, by our tests."], "caution": "Some of these results are doubtful; see the notes after them.", "values": {"filled_shells": {"Rb 4p": {"electrons_per_atom": 6.0, "centre_eV": -9.95, "lower_mark_eV": -10.0, "upper_mark_eV": -9.9}, "Ga 4s": {"electrons_per_atom": 0.8, "centre_eV": -7.38, "lower_mark_eV": -16.0, "upper_mark_eV": -5.6}, "Ga 4p": {"electrons_per_atom": 1.1, "centre_eV": -3.01, "lower_mark_eV": -5.4, "upper_mark_eV": -1.0}, "N 2p": {"electrons_per_atom": 4.4, "centre_eV": -2.93, "lower_mark_eV": -6.3, "upper_mark_eV": -0.2}, "H 1s": {"electrons_per_atom": 0.4, "centre_eV": -5.57, "lower_mark_eV": -6.8, "upper_mark_eV": -3.0}}, "shares_within_0.3_eV_of_the_valence_band_top_percent": {"N 2p": 93, "Ga 4p": 1, "H 1s": 1, "the rest": 6}, "shares_within_0.3_eV_of_the_conduction_band_bottom_percent": {"H 1s": 12, "Ga 4s": 3, "N 2p": 3, "Ga 4p": 1, "the rest": 82}, "shares_of_the_highest_filled_state_percent": {"N 2p": 93, "Ga 4s": 1, "H 1s": 1, "the rest": 6}, "shares_of_the_lowest_empty_state_percent": {"H 1s": 11, "Ga 4s": 3, "N 2p": 1, "the rest": 85}}, "structure": {"origin_choice": 2, "cell": {"a": 7.375, "c": 4.807}, "sites": [["Rb", "2c", 0.25, 0.25, 0.3201], ["Ga", "2a", 0.25, 0.75, 0], ["N", "8g", 0.0644, 0.6709, 0.2514], ["H", "8g", 0.0363, 0.4124, 0.817], ["H", "8g", 0.111, 0.8824, 0.5757]], "relaxed_in": "r²SCAN+rVV10", "starting_structure": "a guess, made by putting other elements into another crystal's structure, and relaxing or resizing it with learned potentials"}, "ground_state": {"method": "r²SCAN+rVV10", "program": "our DFT code", "energy_above_hull_meV_per_atom": 0, "magnetic_order": "none"}, "notes_on_the_results": {"notes": ["The highest energy at which Rb 4p holds most of the states is −9.85 eV, and the next band begins 2.75 eV above that.", "The rest of the states lies in shells that aren't named, such as most elements' outer s, or in no orbital, as between the atoms. At the conduction-band bottom it is so large that the named shells are a poor description. Most metals' empty p shells aren't projected on, so their neighbours' counts and shares take in part of that weight.", "The remaining notes are on the crystal's structure and ground state.", "The crystal's relaxation moved far from the starting structure."]}, "run_times": {"this_property": ["Our DFT code, r²SCAN+rVV10 single point with density of states (28 atoms, 80 k-points, 768-point k-mesh for the density of states): 16 s on 16 vCPUs (AMD EPYC)."]}}